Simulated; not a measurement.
{"formula": "Ba2AlSe4", "space_group": "P2_1/m", "property": "lattice thermal conductivity", "of": {"temperature_K": 300}, "method": {"name": "harmonic phonons by finite displacements in r²SCAN+rVV10", "program": "Our DFT code for the forces and phonopy 4.13 for the interpolation, with our own scripts for the force constants and sums", "known_error": "In our tests of r²SCAN, 11 of 136 crystals with a measured structure had an imaginary mode, and in 7 crystals whose lowest mode was at 20i to 73i cm⁻¹, VASP's lay within 9 cm⁻¹ of it."}, "notes": ["The electrons are smeared by 0.15 eV, which weakens any anomaly that comes from the Fermi surface.", "In a metal an imaginary mode can depend on the functional: in our test on a compound without moments, one of about 70i cm⁻¹ in r²SCAN was a real 75 in PBEsol.", "The k-points can move a metal's low modes far: in our tests a denser mesh raised one by half in one metal, and made a large imaginary one real in another.", "Wavevectors q are in the reciprocal axes of the conventional cell."], "caution": "Some of these results are doubtful; see the notes after them.", "values": {"conductivity_W_per_m_K": null}, "structure": {"cell": {"a": 7.403, "b": 6.277, "c": 9.412, "beta": 108.13}, "sites": [["Ba", "2e", 0.2068, 0.25, 0.4263], ["Ba", "2e", 0.2747, 0.25, 0.9474], ["Al", "2e", 0.7444, 0.25, 0.8044], ["Se", "2e", 0.8864, 0.25, 0.0647], ["Se", "2e", 0.9276, 0.25, 0.6388], ["Se", "4f", 0.4916, 0.5108, 0.7285]], "relaxed_in": "r²SCAN+rVV10", "starting_structure": "a guess, made by putting other elements into a known structure and scaling its cell"}, "ground_state": {"method": "r²SCAN+rVV10", "program": "our DFT code", "energy_above_hull_meV_per_atom": 44, "magnetic_order": "none"}, "notes_on_the_results": {"notes": ["No conductivity was calculated, since the Boltzmann equation needs every phonon to be real.", "The imaginary modes weren't calculated again with more k-points, although too few can make one where the bands are steep.", "There are imaginary modes at 4 of the 8 wavevectors that were calculated. The lowest calculated mode is 155i cm⁻¹ at q = (0, 1/2, 1/2). It has 97% of its kinetic energy on Se, and moves the atoms mostly along b. Se moves furthest. So the crystal, as calculated, would distort at 0 K, unless zero-point motion prevents it. Heat can make such a structure stable, which harmonic phonons can't show.", "The remaining notes are on the crystal's structure and ground state.", "The crystal lies 44 meV per atom above another structure of this formula, one built by analogy with a form of Ba₂GaSe₄, in space group P2_1/c."]}, "run_times": {"this_property": ["Our DFT code, r²SCAN+rVV10 single point, 110 runs: from 27 s (14 atoms, 128 k-points) to 3.0 min (28 atoms, 64 k-points) on 16 vCPUs (Intel Xeon), summing to 2.5 h.", "phonopy, phonon spectrum and thermal properties from given force constants (14 atoms): 3 s on 4 vCPUs (Intel Xeon).", "phonopy, phonon density of states from given force constants (14 atoms): 2 s on 4 vCPUs (Intel Xeon).", "Together these used 39 vCPU-hours."]}}